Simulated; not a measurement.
{"property": "nucleation of a metal on a surface: a small cluster, flat against heaped", "metal": "Ir", "atoms": 2, "substrate": "bare β-Si₃N₄(0001)", "series": ["Ir clusters on bare β-Si₃N₄(0001), by the number of atoms", "Clusters of 2 atoms on bare β-Si₃N₄(0001), by the metal", "Clusters of 2 Ir atoms, by the substrate"], "slab": "The slab was cut from the bulk crystal, with five atomic planes. Its lowest layers are held at the bulk's places, and their cut bonds are capped with H. Its top was annealed with the learned potential PET-MAD-S 1.6, and r²SCAN+rVV10 then chose among several forms. Its cell has 123 atoms. This is the cleaved face, whose threefold Si and twofold N atoms have states in the gap. The crystal's own narrow channels run straight through the slab, to its held back. So a structure in which the slab's atoms have moved far can count some of that gain as binding.", "method": "Plane-wave PAW DFT, with a dipole correction, a 2×2 k-mesh and 0.03 eV of Gaussian smearing, from which the energies are extrapolated to none. r²SCAN+rVV10 (cutoff 570 eV) chose the structures. PBEsol (510 eV) and rev-vdW-DF2 (510 eV) relaxed those again wherever they give a value, with no wider search. All are on r²SCAN+rVV10's lattice. HSE06+D3(BJ) (510 eV) gives single points on r²SCAN+rVV10's structures. In the DFT code each final energy had a search for lower electronic states with collinear spins, which doesn't try every magnetic order. There is no spin–orbit, zero-point or thermal term, and no vibrations were calculated. The free atom is in each method's lowest state, which needn't be the real atom's.", "search": "The learned potentials PET-MAD-S v1.6.0 and PET-OMat-S v1.0.0 (with D3) and a third one relaxed 350 random, grown and altered starts, and any that split or came within 4.3 Å of its periodic image was dropped. r²SCAN+rVV10 at 450 eV on a 1×1 k-mesh shifted off Γ began to relax 10 of their low structures, and went on with 6, of which 3 had the full settings. A potential also chose some of the relaxations' steps, but every structure here ends on DFT's own forces (at most 0.06 eV/Å, or 0.08 in the other relaxed methods).", "definitions": "A cluster is heaped if an atom sits on top of others, or stands over 1.2 Å above one and clearly further from the slab, so an upright one counts. Any other is called flat, and can be tilted, puckered or even three-dimensional. Either may be a saddle. One under which a bond of the slab has parted counts apart, as reacted. Reactions, alloying and defects weren't searched for. But for their difference, the energies are of the lower of flat and heaped, and a positive binding is a gain.", "known_errors": "This method missed our own marks against measurements. In r²SCAN+rVV10, dimers' binding on metals had a median error of 47% (0.09 eV; always guessing the measured median gives 34%), too strong in 6 of 14, with the right sign in 10 of 11 changes over 0.1 eV. Lone atoms' binding, nearly all on metals, had a median error of 26% (0.53 eV; always guessing the measured median gives 15%), too strong in 21 of 26, with the right sign in 48 of 62 changes over 0.1 eV. Whether the flat cluster of six is the lower gave the observed wetting in 50 of 59 pairs, and wrongly said 'wets' in 9 and 'does not wet' in 0, while guessing that metals alone are wetted gets 50. No nitride, silica or passivated face was among these. A search of twice the effort from another seed, on 25 random pairs of this sort, ended over 0.1 eV lower for 8 of 129 structures and as much higher for 1 (by at most 1.2 eV, or 11% of that one's binding against free atoms). It found 6 forms that the first hadn't, and missed 3. With a denser mesh (and a metal one layer thicker) or a wider sheet, the binding per atom of 12 clusters of four against free atoms moved by at most 0.09 eV (2%). Heaped less flat moved by at most 0.11 eV (10% of its mean size), but for one case whose new search missed the lowest heap, by 2.0 eV.", "energies_eV": {"heaped less flat, for the whole cluster (positive if flat is lower)": {"r²SCAN+rVV10": 4.05, "PBEsol": 4.73, "rev-vdW-DF2": 4.23, "HSE06+D3(BJ)": 4.03}, "binding per atom, against lone adatoms": {"r²SCAN+rVV10": 0.38, "PBEsol": 0.33, "rev-vdW-DF2": 0.4, "HSE06+D3(BJ)": 0.3}, "binding of the last atom, against a lone adatom": {"r²SCAN+rVV10": 0.75, "PBEsol": 0.65, "rev-vdW-DF2": 0.8, "HSE06+D3(BJ)": 0.6}, "energy per atom over the bulk metal": {"r²SCAN+rVV10": 1.19, "PBEsol": 1.19, "rev-vdW-DF2": 1.09}, "binding per atom, against free atoms": {"r²SCAN+rVV10": 6.38, "PBEsol": 7.19, "rev-vdW-DF2": 6.62, "HSE06+D3(BJ)": 6.08}}, "agreement_on_the_sign": {"heaped less flat, for the whole cluster (positive if flat is lower)": "all 4 methods agree", "binding per atom, against lone adatoms": "all 4 methods agree"}, "structures_in_r²SCAN+rVV10": {"surface_cell_ang": [[13.16, 0.0], [-6.58, 11.4]], "flat": {"shape": "a line", "raised_atoms": 0, "distances_between_neighbours_ang": [2.45], "each_atom's_nearest_in_the_slab_ang": ["N 1.95", "N 2.07, N 2.14"], "heights_over_the_clean_slab's_highest_atom_but_H_ang": [1.15, 0.47], "largest_move_of_a_slab_atom_but_H_ang": 0.46, "bader_charge_e": -0.16, "atoms'_Hirshfeld_moments_muB": [0.6, 0.9], "moment_of_the_cell_muB": 2.0, "highest_filled_and_lowest_empty_level_on_the_mesh_from_the_vacuum_eV": [-5.6, -4.94], "binding_within_the_cluster_lifted_off_and_frozen_eV": 3.67, "binding_of_that_frozen_cluster_to_the_slab_eV": 9.1, "distance_to_its_periodic_image_ang": 10.9, "atoms_from_its_middle_ang": ["Ir -0.73 0.92 0.34", "Ir 0.73 -0.92 -0.34"], "nearest_slab_atoms_ang": ["N 0.12 1.95 -1.08", "N 2.54 -1.58 -1.12", "N -1.08 -1.78 -1.08", "Si -2.02 -0.34 -1.03", "Si 1.63 -2.98 -1.13", "Si 1.75 1.38 -1.04", "Si -0.79 1.88 -2.56", "N -1.78 0.46 -2.57", "N 0.71 -3.17 -2.58", "Si 3.15 -0.79 -2.50", "N 2.42 0.79 -2.53", "Si -0.99 -2.84 -2.47"]}, "heaped": {"shape": "a line", "raised_atoms": 1, "distances_between_neighbours_ang": [2.28], "each_atom's_nearest_in_the_slab_ang": ["Si 3.19, N 3.53", "N 2.06, Si 2.31"], "heights_over_the_clean_slab's_highest_atom_but_H_ang": [2.96, 1.21], "largest_move_of_a_slab_atom_but_H_ang": 0.36, "bader_charge_e": -0.13, "atoms'_Hirshfeld_moments_muB": [2.4, 1.4], "moment_of_the_cell_muB": 4.0, "highest_filled_and_lowest_empty_level_on_the_mesh_from_the_vacuum_eV": [-5.56, -4.57], "binding_within_the_cluster_lifted_off_and_frozen_eV": 4.0, "binding_of_that_frozen_cluster_to_the_slab_eV": 4.72, "distance_to_its_periodic_image_ang": 11.8, "atoms_from_its_middle_ang": ["Ir -0.46 -0.57 0.87", "Ir 0.46 0.57 -0.87"], "nearest_slab_atoms_ang": ["N 1.79 1.23 -2.31", "Si -0.48 -0.99 -2.29", "Si 0.83 1.26 -3.79", "N -0.18 -0.12 -3.82", "N -2.33 1.71 -2.30"]}}, "states_in_HSE06+D3(BJ)": {"flat": {"moment_of_the_cell_muB": 2.0, "highest_filled_and_lowest_empty_level_on_the_mesh_from_the_vacuum_eV": [-6.03, -4.57]}, "heaped": {"moment_of_the_cell_muB": 4.0, "highest_filled_and_lowest_empty_level_on_the_mesh_from_the_vacuum_eV": [-5.95, -4.06]}, "clean slab": {"band_edges_from_the_vacuum_on_a_3x3_mesh_through_Gamma_eV": [-6.75, -3.02]}, "D3's_part_of_heaped_less_flat_which_can_jump_with_coordination_eV": 0.28}, "lone_adatom": {"binding_against_the_free_atom_eV": {"r²SCAN+rVV10": 6.01, "PBEsol": 6.86, "rev-vdW-DF2": 6.22, "HSE06+D3(BJ)": 5.78}, "in_r²SCAN+rVV10": {"each_atom's_nearest_in_the_slab_ang": ["N 2.00, N 2.25"], "heights_over_the_clean_slab's_highest_atom_but_H_ang": [0.23], "largest_move_of_a_slab_atom_but_H_ang": 0.4, "bader_charge_e": 0.06, "atoms'_Hirshfeld_moments_muB": [0.8], "moment_of_the_cell_muB": 1.0, "highest_filled_and_lowest_empty_level_on_the_mesh_from_the_vacuum_eV": [-5.94, -4.57]}}, "free_atom's_unpaired_electrons": {"r²SCAN+rVV10": 3.0, "PBEsol": 3.0, "rev-vdW-DF2": 3.0, "HSE06+D3(BJ)": 3.0}, "bulk_metal_cohesive_energy_eV": {"r²SCAN+rVV10": 7.58, "PBEsol": 8.38, "rev-vdW-DF2": 7.71}, "clean_slab_in_r²SCAN+rVV10": {"band_edges_from_the_vacuum_on_a_3x3_mesh_through_Gamma_eV": [-6.19, -3.34]}, "run_times": ["relaxations with a learned potential, and not DFT, 6 runs (124 to 125 atoms): 1 to 14 s each on one shared H100.", "search for a cluster's structures on the learned potential PET-MAD-S v1.6.0, 2 runs (124 to 125 atoms): 495 to 780 s each on 8 vCPUs (AMD EPYC).", "search for a cluster's structures on the learned potential PET-OMat-S v1.0.0, 2 runs (124 to 125 atoms): 254 to 593 s each on 8 vCPUs (AMD EPYC).", "r²SCAN+rVV10 points of a first look at a cluster, in the DFT code, 8 runs (124 to 125 atoms): 108 to 407 s each on 8 vCPUs (AMD EPYC, Intel Xeon).", "r²SCAN+rVV10 points of a first look at a cluster (first steps chosen on PET-MAD-S v1.6.0, corrected to them), in the DFT code, 5 runs (124 to 125 atoms): 216 to 410 s each on 8 vCPUs (AMD EPYC, Intel Xeon).", "r²SCAN+rVV10 points of a first look at a cluster (first steps chosen on PET-OMat-S v1.0.0, corrected to them), in the DFT code, 4 runs (124 to 125 atoms): 201 to 339 s each on 8 vCPUs (AMD EPYC, Intel Xeon).", "r²SCAN+rVV10 points that relax a cluster (first steps chosen on PET-OMat-S v1.0.0, corrected to them), in the DFT code, 3 runs (124 to 125 atoms): 80 to 185 s each on 8 vCPUs (AMD EPYC, Intel Xeon).", "r²SCAN+rVV10 points that relax a cluster (first steps chosen on PET-MAD-S v1.6.0, corrected to them), in the DFT code, 2 runs (125 atoms): 136 to 317 s each on 8 vCPUs (Intel Xeon).", "r²SCAN+rVV10 points that relax a cluster, in the DFT code, 2 runs (125 atoms): 208 to 218 s each on 8 vCPUs (AMD EPYC).", "r²SCAN+rVV10 points that relax a cluster, with the search for lower states (first steps chosen on PET-OMat-S v1.0.0, corrected to them), in the DFT code, 2 runs (124 to 125 atoms): 252 to 316 s each on 16 vCPUs (AMD EPYC).", "r²SCAN+rVV10 points that relax a cluster, with the search for lower states (first steps chosen on PET-MAD-S v1.6.0, corrected to them), in the DFT code (125 atoms): 1,206 s on 16 vCPUs (Intel Xeon).", "r²SCAN+rVV10 points that relax a cluster, with the search for lower states, in the DFT code (125 atoms): 682 s on 16 vCPUs (AMD EPYC).", "PBEsol points that relax a cluster, with the search for lower states (first steps chosen on PET-OMat-S v1.0.0, corrected to them), in the DFT code, 2 runs (124 to 125 atoms): 308 to 502 s each on 16 vCPUs (Intel Xeon).", "rev-vdW-DF2 points that relax a cluster, with the search for lower states (first steps chosen on PET-OMat-S v1.0.0, corrected to them), in the DFT code, 2 runs (124 to 125 atoms): 249 to 382 s each on 16 vCPUs (AMD EPYC).", "HSE06+D3(BJ) single point of a cluster on its slab, with the search for lower states, in the DFT code, 3 runs (124 to 125 atoms): 45 to 151 s each on one H200.", "r²SCAN+rVV10 single points of a cluster lifted off its slab, with the search for lower states, in the DFT code, 2 runs (2 atoms): 192 to 796 s each on 8 vCPUs (AMD EPYC, Intel Xeon).", "PBEsol points that relax a cluster, with the search for lower states, in the DFT code (125 atoms): 325 s on 16 vCPUs (Intel Xeon).", "rev-vdW-DF2 points that relax a cluster, with the search for lower states, in the DFT code (125 atoms): 347 s on 16 vCPUs (Intel Xeon).", "r²SCAN+rVV10 relaxation of a clean slab (123 atoms): 102 s on 16 vCPUs (AMD EPYC).", "test of whether clusters break a slab's bonds, on the learned potential PET-MAD-S v1.6.0 (127 atoms): 366 s on 4 vCPUs (AMD EPYC).", "test of whether clusters break a slab's bonds, on the learned potential PET-OMat-S v1.0.0 (127 atoms): 221 s on 4 vCPUs (AMD EPYC).", "drawing of a cluster's random starts, 14 runs (124 to 129 atoms): 2 to 3 s each on 4 vCPUs (AMD EPYC).", "PBEsol relaxation of a clean slab, 2 runs (123 atoms): 16 to 69 s each on 16 vCPUs (AMD EPYC).", "rev-vdW-DF2 relaxation of a clean slab, 2 runs (123 atoms): 26 to 96 s each on 16 vCPUs (AMD EPYC).", "r²SCAN+rVV10 single point of a clean slab, with the search for lower states, in the DFT code (123 atoms): 163 s on 16 vCPUs (AMD EPYC).", "r²SCAN+rVV10 states of a free atom in the DFT code (1 atoms): 242 s on 8 vCPUs (AMD EPYC).", "r²SCAN+rVV10 relaxation of a bulk metal in the DFT code (1 atoms): 12 s on 8 vCPUs (AMD EPYC).", "r²SCAN+rVV10 single point of a clean slab, for its band edges, in the DFT code (123 atoms): 8 s on one H200.", "PBEsol single point of a clean slab, with the search for lower states, in the DFT code (123 atoms): 71 s on 16 vCPUs (AMD EPYC).", "PBEsol states of a free atom in the DFT code (1 atoms): 33 s on 8 vCPUs (AMD EPYC).", "PBEsol relaxation of a bulk metal in the DFT code (1 atoms): 8 s on 8 vCPUs (AMD EPYC).", "rev-vdW-DF2 single point of a clean slab, with the search for lower states, in the DFT code (123 atoms): 98 s on 16 vCPUs (AMD EPYC).", "rev-vdW-DF2 states of a free atom in the DFT code (1 atoms): 81 s on 8 vCPUs (AMD EPYC).", "rev-vdW-DF2 relaxation of a bulk metal in the DFT code (1 atoms): 10 s on 8 vCPUs (AMD EPYC).", "HSE06+D3(BJ) single point of a clean slab, with the search for lower states, in the DFT code (123 atoms): 38 s on one H100.", "HSE06+D3(BJ) states of a free atom in the DFT code (1 atoms): 86 s on 8 vCPUs (AMD EPYC).", "HSE06+D3(BJ) single point of a clean slab, for its band edges, in the DFT code (123 atoms): 11 s on one H100."]}